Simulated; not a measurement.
{"formula": "Ni5Al3", "space_group": "Pbam", "property": "Bader charges", "method": {"name": "r²SCAN, with Bader's analysis of the density", "program": "our DFT code", "known_error": "In our tests on over 100 crystals, our DFT code's and VASP's mean charges of an element differed by 0.01 e in the median, and by about 0.3 e at most, in perchlorates, where our DFT code's match a calculation with all the electrons."}, "notes": ["Sites are numbered by element in the order of the structure's list, and are given only where an element's atoms differ by 0.05 e or more.", "A Bader charge is not an oxidation state: in a salt it's usually smaller, and in an alloy it also counts how the atoms share the space.", "Our own script averages the atoms' charges, and gives any maximum of the density on a bond between two like atoms of a non-metal or metalloid to those atoms.", "Electrons between the atoms, as in an electride, count as an atom's unless the density has a maximum there."], "values": {"mean_charges_e": {"Ni": -1.17, "Al": 1.95}, "charges_of_unlike_sites_e": {"Ni1": -1.13, "Ni2": -0.96, "Ni3": -1.41}, "mean_basin_volumes_Å3": {"Ni": 14.9, "Al": 5.4}}, "structure": {"cell": {"a": 4.945, "b": 9.795, "c": 3.746}, "sites": [["Ni", "2a", 0, 0, 0], ["Ni", "4g", 0.0686, 0.2531, 0], ["Ni", "4h", 0.1975, 0.6122, 0.5], ["Al", "2c", 0, 0.5, 0], ["Al", "4h", 0.1844, 0.8608, 0.5]], "relaxed_in": "r²SCAN", "starting_structure": "a guess, made by putting other elements into another crystal's structure, and relaxing or resizing it with learned potentials"}, "ground_state": {"method": "r²SCAN", "program": "our DFT code", "energy_above_hull_meV_per_atom": 0, "magnetic_order": "none"}, "run_times": {"this_property": ["Our DFT code, r²SCAN single point with Bader charges (16 atoms, 504 k-points): 20 s on 16 vCPUs (AMD EPYC)."]}}